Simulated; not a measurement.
{"series": "Mn clusters on bare RuAl(110)", "what_changes": "the number of atoms", "about": "These values are gathered from the members' own records, and the series may have further members that aren't given here. A pair of members is compared in the methods that have both. The methods disagree on it if two put it in opposite orders, each by more than any stated margin, and it's otherwise too close to tell if one is within that margin. Signs are counted likewise. A percentage is null where the mean size is within the margin. Agreement between methods doesn't show that they're right.", "quantities": [{"quantity": "binding of the last atom, against a lone adatom, in eV", "methods_and_checks": ["Slab DFT in our DFT code, on the lowest flat and heaped clusters that a search with learned potentials and DFT found. Each semilocal method relaxed those, and any hybrid's or VASP's values are single points. A positive binding is a gain. One that breaks or much stretches a bond of the slab counts as reacted, and is used only where no other was found, or where most clusters react. A cluster is heaped if an atom sits on top of others, or stands over 1.2 Å above one and clearly further from the slab, so an upright one counts. Any other is called flat, and can be tilted, puckered or even three-dimensional. Either may be a saddle. This method missed our own marks against measurements. In r²SCAN+rVV10, dimers' binding on metals had a median error of 47% (0.09 eV; always guessing the measured median gives 34%), too strong in 6 of 14, with the right sign in 10 of 11 changes over 0.1 eV. Lone atoms' binding, nearly all on metals, had a median error of 26% (0.53 eV; always guessing the measured median gives 15%), too strong in 21 of 26, with the right sign in 48 of 62 changes over 0.1 eV. Whether the flat cluster of six is the lower gave the observed wetting in 50 of 59 pairs, and wrongly said 'wets' in 9 and 'does not wet' in 0, while guessing that metals alone are wetted gets 50. No nitride, silica or passivated face was among these. The search can miss a form's lowest cluster, and the slab, its mesh or a sheet's cell can be too small. A search of twice the effort from another seed, on 25 random pairs whose surface mostly stays intact, ended over 0.1 eV lower for 8 of 129 structures and as much higher for 1 (by at most 1.2 eV, or 11% of that one's binding against free atoms). It found 6 forms that the first hadn't, and missed 3. With a denser mesh (and a metal one layer thicker) or a wider sheet, the binding per atom of 12 clusters of four against free atoms moved by at most 0.09 eV (2%). Heaped less flat moved by at most 0.11 eV (10% of its mean size), but for one case whose new search missed the lowest heap, by 2.0 eV."], "members": [{"member": "2 atoms", "note": "Its own record lists doubts.", "PBEsol": 0.12, "r²SCAN+rVV10": 0.23, "RPBE": 0.13}, {"member": "3 atoms", "note": "Its own record lists doubts.", "PBEsol": 0.12, "r²SCAN+rVV10": 0.18, "RPBE": 0.15}, {"member": "4 atoms", "note": "Its own record lists doubts.", "PBEsol": 0.23, "r²SCAN+rVV10": -0.11, "RPBE": 0.01}, {"member": "5 atoms", "note": "Its own record lists doubts.", "PBEsol": 0.55, "r²SCAN+rVV10": 0.36, "RPBE": 0.36}, {"member": "6 atoms", "note": "Its own record lists doubts.", "PBEsol": 0.18, "r²SCAN+rVV10": 0.29, "RPBE": 0.19}], "agreement": {"margin": 0.05, "all methods": {"on_each_member's_sign": {"agree": 4, "disagree": 1}, "on_each_pair's_order": {"agree": 5, "disagree": 2, "too_close_to_tell": 3}}, "r²SCAN+rVV10 against PBEsol": {"on_each_member's_sign": {"agree": 4, "disagree": 1}, "on_each_pair's_order": {"agree": 6, "disagree": 2, "too_close_to_tell": 2}, "mean_difference": -0.05, "mean_absolute_difference_as_percent_of_the_mean_size": 67.5, "mean_absolute_difference_in_changes_between_members_as_percent_of_their_mean_size": 123.7}, "RPBE against PBEsol": {"on_each_member's_sign": {"agree": 4, "disagree": 0, "too_close_to_tell": 1}, "on_each_pair's_order": {"agree": 5, "disagree": 2, "too_close_to_tell": 3}, "mean_difference": -0.072, "mean_absolute_difference_as_percent_of_the_mean_size": 38.3, "mean_absolute_difference_in_changes_between_members_as_percent_of_their_mean_size": 72.2}}}, {"quantity": "heaped less flat, for the whole cluster (positive if flat is lower), in eV", "methods_and_checks": ["Slab DFT in our DFT code, on the lowest flat and heaped clusters that a search with learned potentials and DFT found. Each semilocal method relaxed those, and any hybrid's or VASP's values are single points. A positive binding is a gain. One that breaks or much stretches a bond of the slab counts as reacted, and is used only where no other was found, or where most clusters react. A cluster is heaped if an atom sits on top of others, or stands over 1.2 Å above one and clearly further from the slab, so an upright one counts. Any other is called flat, and can be tilted, puckered or even three-dimensional. Either may be a saddle. This method missed our own marks against measurements. In r²SCAN+rVV10, dimers' binding on metals had a median error of 47% (0.09 eV; always guessing the measured median gives 34%), too strong in 6 of 14, with the right sign in 10 of 11 changes over 0.1 eV. Lone atoms' binding, nearly all on metals, had a median error of 26% (0.53 eV; always guessing the measured median gives 15%), too strong in 21 of 26, with the right sign in 48 of 62 changes over 0.1 eV. Whether the flat cluster of six is the lower gave the observed wetting in 50 of 59 pairs, and wrongly said 'wets' in 9 and 'does not wet' in 0, while guessing that metals alone are wetted gets 50. No nitride, silica or passivated face was among these. The search can miss a form's lowest cluster, and the slab, its mesh or a sheet's cell can be too small. A search of twice the effort from another seed, on 25 random pairs whose surface mostly stays intact, ended over 0.1 eV lower for 8 of 129 structures and as much higher for 1 (by at most 1.2 eV, or 11% of that one's binding against free atoms). It found 6 forms that the first hadn't, and missed 3. With a denser mesh (and a metal one layer thicker) or a wider sheet, the binding per atom of 12 clusters of four against free atoms moved by at most 0.09 eV (2%). Heaped less flat moved by at most 0.11 eV (10% of its mean size), but for one case whose new search missed the lowest heap, by 2.0 eV."], "members": [{"member": "4 atoms", "note": "Its own record lists doubts.", "PBEsol": 1.81, "r²SCAN+rVV10": 1.86, "RPBE": 1.53}, {"member": "5 atoms", "note": "Its own record lists doubts.", "PBEsol": 1.88, "r²SCAN+rVV10": 2.0, "RPBE": 1.6}, {"member": "6 atoms", "note": "Its own record lists doubts.", "PBEsol": 1.17, "r²SCAN+rVV10": 1.62, "RPBE": 1.12}], "agreement": {"margin": 0.05, "all methods": {"on_each_member's_sign": {"agree": 3, "disagree": 0}, "on_each_pair's_order": {"agree": 3, "disagree": 0}}, "r²SCAN+rVV10 against PBEsol": {"on_each_member's_sign": {"agree": 3, "disagree": 0}, "on_each_pair's_order": {"agree": 3, "disagree": 0}, "mean_difference": 0.207, "mean_absolute_difference_as_percent_of_the_mean_size": 12.8, "mean_absolute_difference_in_changes_between_members_as_percent_of_their_mean_size": 56.3}, "RPBE against PBEsol": {"on_each_member's_sign": {"agree": 3, "disagree": 0}, "on_each_pair's_order": {"agree": 3, "disagree": 0}, "mean_difference": -0.203, "mean_absolute_difference_as_percent_of_the_mean_size": 12.6, "mean_absolute_difference_in_changes_between_members_as_percent_of_their_mean_size": 32.4}}}]}